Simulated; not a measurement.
{"series": "Reactions of RuH2(O)F2 in the gas: exchange at Ru–F", "what_changes": "the other molecule", "about": "These values are gathered from the members' own records, and the series may have further members that aren't given here. A pair of members is compared in the methods that have both. The methods disagree on it if two put it in opposite orders, each by more than any stated margin, and it's otherwise too close to tell if one is within that margin. Signs are counted likewise. A percentage is null where the mean size is within the margin. Agreement between methods doesn't show that they're right.", "quantities": [{"quantity": "the reaction's enthalpy at 298 K, in kJ/mol", "methods_and_checks": ["Single points in def2-TZVPD in PySCF, on ωB97X-D3(BJ) structures (or in a few cases ωB97X-V's) that the learned potential OrbMol-v2 proposed, with harmonic thermal terms. Each is one reaction of free molecules in the gas, which was listed by rule, and the pair may react faster in another way. Against measurements on small molecules, ωB97M-V missed three of our five marks. Its reaction enthalpies are off by 7 kJ/mol on average (8%) in 27 cases with no transition metal, which passed, and by 20 (24%) in 14 with one, which missed. Its 16 rates of abstraction are off threefold on average, which passed. Its 12 other rates are off twentyfold, and their changes between like cases by 106%, which missed. The worst are its only two of transition metals: Ti(NMe2)4 with NH3 is ten million times too slow, for no known reason, and Fe(CO)4 with H2, which changes spin, 20,000 times too fast. Its 20 activation energies are off by 7 kJ/mol (42%), which missed. In that order CCSD(T), which lacks that Ti case, is off by 6%, 16%, elevenfold, eightfold and 21%. Four more cases have no calculated rate. Nearly all the rates are of silanes and germanes, and none is of Mo, W, Ru, Rh or Ir, nor of an exchange between centres, a silylation, an addition to an oxo or a transfer of O."], "members": [{"member": "RuH2(O)F2 + AlH3 → RuH3(O)F + AlH2F", "note": "Its own record has doubts.", "ωB97M-V": -221.2, "PW6B95-D3(BJ)": -216.9, "PBE0-D3(BJ)": -215.6, "r²SCAN-D4": -205.2}, {"member": "RuH2(O)F2 + H2 → RuH3(O)F + HF", "note": "Its own record has doubts.", "ωB97M-V": -44.5, "PW6B95-D3(BJ)": -38.9, "PBE0-D3(BJ)": -46.5, "r²SCAN-D4": -20.2}, {"member": "RuH2(O)F2 + SiH4 → RuH3(O)F + SiH3F", "note": "Its own record has doubts.", "ωB97M-V": -157.3, "PW6B95-D3(BJ)": -151.9, "PBE0-D3(BJ)": -150.2, "r²SCAN-D4": -138.0}], "agreement": {"margin": 4.0, "all methods": {"on_each_member's_sign": {"agree": 3, "disagree": 0}, "on_each_pair's_order": {"agree": 3, "disagree": 0}}, "PW6B95-D3(BJ) against ωB97M-V": {"on_each_member's_sign": {"agree": 3, "disagree": 0}, "on_each_pair's_order": {"agree": 3, "disagree": 0}, "mean_difference": 5.1, "mean_absolute_difference_as_percent_of_the_mean_size": 3.6, "mean_absolute_difference_in_changes_between_members_as_percent_of_their_mean_size": 0.7}, "PBE0-D3(BJ) against ωB97M-V": {"on_each_member's_sign": {"agree": 3, "disagree": 0}, "on_each_pair's_order": {"agree": 3, "disagree": 0}, "mean_difference": 3.57, "mean_absolute_difference_as_percent_of_the_mean_size": 3.5, "mean_absolute_difference_in_changes_between_members_as_percent_of_their_mean_size": 5.1}, "r²SCAN-D4 against ωB97M-V": {"on_each_member's_sign": {"agree": 3, "disagree": 0}, "on_each_pair's_order": {"agree": 3, "disagree": 0}, "mean_difference": 19.9, "mean_absolute_difference_as_percent_of_the_mean_size": 14.1, "mean_absolute_difference_in_changes_between_members_as_percent_of_their_mean_size": 4.7}}}]}